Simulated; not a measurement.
{"title": "Ordered monolayers of R–SH (R = biphenyl-4-yl) on bare TiN(100)", "method": "Plane-wave PAW DFT in VASP 6.6.1, at 0 K with no vibrations. rev-vdW-DF2 relaxed the structures, and r²SCAN+rVV10, optB88-vdW and BEEF-vdW are single points on those. The three vdW-DFs use VASP's recommended PAW datasets at 500 eV, and r²SCAN+rVV10 harder ones at 600 eV. The single points have real-space projectors, a dipole correction and on a metal a finer mesh of k-points than the relaxations. Smearing is Gaussian, of 0.15 eV on a metal and otherwise 0.03, and energies are extrapolated to none. At each density, rigid molecules with extended chains were packed from random starts, the learned potential PET-MAD-S with D3 relaxed and varied the best of those, and DFT relaxed the lowest few. The free molecule is the lowest of up to four conformers, with its chain extended.", "known_errors": "This kind of calculation missed our marks against measured monolayers, each of which was compared at its measured density, or else at the one with the lowest energy per molecule. For 33 layers the change of work function was off by 0.5 to 0.6 eV (69 to 87%, by the functional), mostly too negative, which is about as poor as guessing one value. Only 8 of those were measured from a clean face, and there rev-vdW-DF2 was off by 0.4 eV (56%). The tilts of 22 were off by 23° (109%), mostly too large. The thicknesses of 13 were off by 18%, and the densities of 18 by 19%, both mostly too small. The energies are unchecked. A second, harder search of 55 random layers found a packing over 0.1 eV lower for 3 of them, by up to 0.3 eV (16%). It moved their changes of work function, which depend strongly on the packing, by about 0.14 eV (12%) on average, and by up to 1.6 eV. Finer k-points moved 16 layers' energies by at most 0.02 eV (0.3% on average). The layer is a perfect crystal with at most three molecules in its cell, on a flat face. So small a cell can space the heads unevenly, which overstates a layer's crowding. A real layer has disordered chains, domains and pinholes, and may rebuild the face, as thiolates do on Cu, Ag and Au by binding adatoms. The search started from the stated form of the head, with acidic protons free to move, so another form may be lower. No barrier to forming the layer, or to its falling apart, was calculated. The energies leave out the entropy that a gas loses on binding, and any solvent, so they don't by themselves say which density forms. ", "face": {"name": "bare TiN(100)", "made": "The slab was cut from the bulk crystal, with 4 atomic layers. The lowest 2 are held at the bulk's places. It keeps the lattice constants of r²SCAN+rVV10, and was relaxed again in each layer's own cell."}, "molecule": {"formula": "C₁₂H₁₀S", "smiles": "Sc1ccc(cc1)c1ccccc1", "R": "biphenyl-4-yl"}, "equation": "R–SH → RS* + ½ H₂", "notation": "* marks what is on the face, and a negative energy is downhill from the clean face and the gas. A tilt is from the face's normal, and the thickness runs from the clean face's highest atom to each molecule's highest, both other than H, and is averaged over the cell's molecules. The change of work function is that of the vacuum level over the face, against that under the slab.", "layers": [{"molecules_per_nm²": 4.48, "area_per_molecule_Å²": 22.3, "molecules_in_the_cell": 2, "k_points": "6×6", "energy_of_the_equation_per_molecule_eV": {"rev-vdW-DF2": -1.68, "r²SCAN+rVV10": -1.88, "optB88-vdW": -2.04, "BEEF-vdW": -1.1}, "energy_per_area_in_rev-vdW-DF2_eV_per_nm²": -7.5, "change_of_work_function_eV": {"rev-vdW-DF2": 0.64, "r²SCAN+rVV10": 0.84, "optB88-vdW": 0.69, "BEEF-vdW": 0.8}, "work_function_of_the_clean_slab_eV": {"rev-vdW-DF2": 3.19, "r²SCAN+rVV10": 2.78, "optB88-vdW": 3.18, "BEEF-vdW": 3.14}, "tilt_of_each_tail_degrees": [27, 35], "thickness_Å": 9.7, "each_molecule's_bonds_to_the_face_Å": ["S–Ti 2.59, S–Ti 2.62", "S–Ti 2.50, S–Ti 2.74"], "packings_relaxed_with_the_potential": 78, "DFT's_other_packings_above_it_eV_per_molecule": [0.02, 0.02]}, {"molecules_per_nm²": 3.74, "area_per_molecule_Å²": 26.8, "molecules_in_the_cell": 1, "k_points": "7×10", "energy_of_the_equation_per_molecule_eV": {"rev-vdW-DF2": -1.88, "r²SCAN+rVV10": -2.07, "optB88-vdW": -2.23, "BEEF-vdW": -1.37}, "energy_per_area_in_rev-vdW-DF2_eV_per_nm²": -7.0, "change_of_work_function_eV": {"rev-vdW-DF2": 0.82, "r²SCAN+rVV10": 1.02, "optB88-vdW": 0.86, "BEEF-vdW": 0.97}, "work_function_of_the_clean_slab_eV": {"rev-vdW-DF2": 3.2, "r²SCAN+rVV10": 2.79, "optB88-vdW": 3.2, "BEEF-vdW": 3.15}, "tilt_of_each_tail_degrees": [40], "thickness_Å": 8.7, "each_molecule's_bonds_to_the_face_Å": ["S–Ti 2.56, S–Ti 2.72"], "packings_relaxed_with_the_potential": 51, "DFT's_other_packings_above_it_eV_per_molecule": [0.03, 0.26]}, {"molecules_per_nm²": 3.2, "area_per_molecule_Å²": 31.2, "molecules_in_the_cell": 2, "k_points": "5×6", "energy_of_the_equation_per_molecule_eV": {"rev-vdW-DF2": -2.04, "r²SCAN+rVV10": -2.26, "optB88-vdW": -2.38, "BEEF-vdW": -1.52}, "energy_per_area_in_rev-vdW-DF2_eV_per_nm²": -6.5, "change_of_work_function_eV": {"rev-vdW-DF2": 0.84, "r²SCAN+rVV10": 1.04, "optB88-vdW": 0.88, "BEEF-vdW": 0.97}, "work_function_of_the_clean_slab_eV": {"rev-vdW-DF2": 3.19, "r²SCAN+rVV10": 2.79, "optB88-vdW": 3.19, "BEEF-vdW": 3.15}, "tilt_of_each_tail_degrees": [45, 53], "thickness_Å": 7.7, "each_molecule's_bonds_to_the_face_Å": ["S–Ti 2.59, S–Ti 2.73", "S–Ti 2.60, S–Ti 2.63"], "packings_relaxed_with_the_potential": 80, "DFT's_other_packings_above_it_eV_per_molecule": [0.0, 0.1]}], "between_the_densities": {"molecules_per_nm²_with_the_lowest_energy_per_molecule": {"rev-vdW-DF2": 3.2, "r²SCAN+rVV10": 3.2, "optB88-vdW": 3.2, "BEEF-vdW": 3.2}, "one_density_is_within_0.05_eV_of_the_lowest_in_every_method": true, "energy_of_each_added_molecule_eV": {"from 3.20 to 3.74 per nm²": {"rev-vdW-DF2": -0.9, "r²SCAN+rVV10": -1.0, "optB88-vdW": -1.3, "BEEF-vdW": -0.4}, "from 3.74 to 4.48 per nm²": {"rev-vdW-DF2": -0.7, "r²SCAN+rVV10": -0.9, "optB88-vdW": -1.1, "BEEF-vdW": 0.2}}, "note": "An added molecule's energy is a small difference between two layers, which magnifies their errors several times."}, "structure_of_one_layer": {"molecules_per_nm²": 4.48, "cell_Å": [[5.799, 3.314, 0.0], [-3.314, 5.799, 0.0], [0.0, 0.0, 36.0]], "atoms_Å": ["Ti -0.41 2.07 1.00 held", "N 1.66 2.49 1.00 held", "Ti 1.66 2.49 3.11 held", "N 3.73 2.90 3.11 held", "Ti 3.72 2.92 5.24", "N -0.00 -0.00 5.26", "Ti 0.02 0.03 7.35", "N 2.90 7.04 7.41", "Ti 1.24 4.56 1.00 held", "N 3.31 4.97 1.00 held", "Ti 3.31 4.97 3.11 held", "N -0.41 2.07 3.11 held", "Ti -0.41 2.06 5.24", "N 1.65 2.49 5.29", "Ti 1.67 2.49 7.66", "N -1.21 6.21 7.23", "Ti 2.90 7.04 1.00 held", "N -0.83 4.14 1.00 held", "Ti -0.83 4.14 3.11 held", "N 1.24 4.56 3.11 held", "Ti 1.25 4.52 5.22", "N 3.31 4.98 5.26", "Ti 3.28 4.96 7.37", "N 3.75 2.86 7.32", "Ti -1.24 6.21 1.00 held", "N 0.83 6.63 1.00 held", "Ti 0.83 6.63 3.11 held", "N 2.90 7.04 3.11 held", "Ti 2.90 7.04 5.24", "N -0.83 4.15 5.25", "Ti -0.84 4.12 7.25", "N -0.43 2.10 7.34", "Ti 3.73 2.90 1.00 held", "N 0.00 0.00 1.00 held", "Ti 0.00 0.00 3.11 held", "N -1.24 6.21 3.11 held", "Ti -1.26 6.26 5.21", "N 0.83 6.62 5.25", "Ti 0.84 6.63 7.24", "N 1.19 4.56 7.31", "S -2.09 6.58 9.56", "C -2.86 7.13 11.05", "C -3.83 8.14 11.12", "C -4.30 8.58 12.35", "C -3.81 8.06 13.56", "C -2.86 7.02 13.47", "C -2.40 6.56 12.24", "C -4.23 8.59 14.87", "C -3.56 8.22 16.06", "C -3.98 8.69 17.30", "C -5.08 9.55 17.40", "C -5.74 9.95 16.24", "C -5.32 9.48 14.99", "H -4.22 8.60 10.20", "H -5.05 9.38 12.36", "H -2.45 6.56 14.37", "H -1.63 5.78 12.20", "H -2.70 7.56 16.02", "H -3.44 8.38 18.20", "H -5.42 9.91 18.38", "H -6.59 10.62 16.29", "H -5.87 9.79 14.11", "S 2.91 3.94 9.62", "C 2.04 4.87 10.85", "C 1.87 4.23 12.08", "C 1.39 4.90 13.19", "C 1.01 6.26 13.13", "C 1.16 6.90 11.88", "C 1.67 6.22 10.77", "C 0.54 6.95 14.36", "C 0.39 8.34 14.41", "C 0.00 8.99 15.59", "C -0.22 8.26 16.76", "C -0.08 6.87 16.73", "C 0.29 6.23 15.55", "H 2.14 3.17 12.18", "H 1.33 4.35 14.13", "H 0.88 7.95 11.75", "H 1.84 6.79 9.84", "H 0.60 8.95 13.53", "H -0.11 10.08 15.59", "H -0.51 8.78 17.68", "H -0.26 6.28 17.62", "H 0.37 5.14 15.57"]}, "run_times": ["rev-vdW-DF2 relaxation of a molecule in VASP, with the learned potential PET-MAD-S choosing the steps (23 atoms): 359 s on 32 vCPUs (AMD EPYC).", "single points of a molecule in VASP, in rev-vdW-DF2, optB88-vdW, BEEF-vdW (23 atoms): 350 s on 32 vCPUs (AMD EPYC).", "single points of a molecule in VASP, in r²SCAN+rVV10 (23 atoms): 216 s on 32 vCPUs (Intel Xeon).", "rev-vdW-DF2 relaxation of a molecule in VASP, with the learned potential PET-MAD-S choosing the steps (2 atoms): 160 s on 8 vCPUs (AMD EPYC).", "single points of a molecule in VASP, in rev-vdW-DF2, optB88-vdW, BEEF-vdW (2 atoms): 206 s on 8 vCPUs (AMD EPYC).", "single points of a molecule in VASP, in r²SCAN+rVV10 (2 atoms): 183 s on 8 vCPUs (AMD EPYC).", "search over packings with the learned potential PET-MAD-S and D3, 2 runs (84 to 100 atoms): 470 to 726 s each on 32 vCPUs (AMD EPYC).", "rev-vdW-DF2 relaxation in VASP, with the learned potential PET-MAD-S choosing the steps, 9 runs (56 to 100 atoms): 1,408 to 9,191 s each on 32 vCPUs (AMD EPYC, Intel Xeon).", "rev-vdW-DF2 relaxation in VASP, with the learned potential PET-MAD-S choosing the steps, 8 runs (24 to 46 atoms): 1,551 to 3,982 s each on 16 vCPUs (AMD EPYC, Intel Xeon).", "single points in VASP, in rev-vdW-DF2, optB88-vdW, BEEF-vdW, 4 runs (56 to 100 atoms): 2,610 to 5,535 s each on 32 vCPUs (AMD EPYC, Intel Xeon).", "single points in VASP, in rev-vdW-DF2, optB88-vdW, BEEF-vdW, 4 runs (24 to 46 atoms): 2,056 to 4,457 s each on 16 vCPUs (AMD EPYC, Intel Xeon).", "single points in VASP, in r²SCAN+rVV10, 6 runs (24 to 100 atoms): 2,688 to 19,375 s each on 32 vCPUs (AMD EPYC).", "single points in VASP, in rev-vdW-DF2, with spin, 2 runs (84 to 100 atoms): 1,355 to 2,568 s each on 32 vCPUs (AMD EPYC).", "search over packings with the learned potential PET-MAD-S and D3 (46 atoms): 206 s on 16 vCPUs (Intel Xeon).", "single points in VASP, in rev-vdW-DF2, with spin (46 atoms): 1,668 s on 16 vCPUs (AMD EPYC)."]}